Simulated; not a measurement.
{"property": "segregation of a dopant, solute or vacancy to a planar fault", "host": "Rh", "host_structure": "fcc", "fault": "top of the slip by 1/6[1 1 -2] on (1 1 1)", "guest": "Hf on a site of Rh", "series": ["Guests on sites of Rh at the top of the slip by 1/6[1 1 -2] on (1 1 1) in fcc Rh"], "definition": "A segregation energy is that of the cell with the guest at a site, less that with it at the reference, 9.9 Å from the fault's middle. A negative one means that the fault binds the guest. The crystal has slipped by 0.56 of the vector, where its energy is highest, so a negative one lowers the barrier to slip.", "method": "r²SCAN, with plane waves and PAW, in a fixed periodic cell of 120 sites, in which the faults lie 22 Å apart and the guest 9.3 Å from its images. The learned potential PET-MAD, which knows no charge, relaxed 15 starts, with the guest or its neighbours pushed off each site. r²SCAN relaxed every atom, from each ideal site, keeping each start's symmetry, with each atomic plane's centre held sideways. The plane waves faded out smoothly about a cutoff of 450 eV, with Gaussian smearing of 0.2 eV, and energies are taken to zero width. It was relaxed on 4×4×1 k-points, and its energy is on 7×7×2. The DFT code's search for lower electronic states ran on each final structure, on the coarser mesh, and included magnetic ones. PBEsol and RPBE repeated the main sites as single points on r²SCAN's structures, at 360 and 360 eV. The structures were scaled by 0.995 for PBEsol and 1.014 for RPBE, which brings the pure host to that functional's own volume. There is no spin–orbit coupling, and no vibration or temperature. Neighbours are listed out to 3.28 Å, or to 1.22 times the nearest one's distance if that is more.", "known_errors": "These segregation energies haven't been checked against measurements. Wider or longer cells, or denser k-meshes, moved the energies of ten substitutional solutes in nonmagnetic elemental metals by 0.005 eV (5%) on average, and at most by 0.02. Larger cells weren't tried in compounds. A search with three times the starts and no symmetry changed one of 13 cases drawn at random, none of them an interstitial, by over 0.01 eV. That was Ni in TiN, by 0.06, which can leave its site in several directions. A metal's expansion is an estimate, corrected by the finer mesh's stress and a guessed stiffness, and can differ by 0.05 Å from its relaxed structure's.", "segregation_energy_on_the_site_nearest_the_fault's_middle_eV": {"r2SCAN": -0.105, "PBEsol": -0.128, "RPBE": -0.102}, "agreement": "The methods agree on the sign. They span 0.026, or 23% of their mean size.", "lowest_site_near_the_fault": {"height_ang": -3.32, "segregation_energy_eV": {"r2SCAN": -0.149, "PBEsol": -0.138, "RPBE": -0.127}}, "sites": [{"height_ang": -1.14, "segregation_energy_eV": {"r2SCAN": -0.105, "PBEsol": -0.128, "RPBE": -0.102}, "r2SCAN": {"without_the_guest": {"neighbours_ang": "2 Rh at 2.649, 3 Rh at 2.680, 6 Rh at 2.688, 1 Rh at 3.193", "bader_charge_e": -0.01}, "neighbours_ang": "2 Rh at 2.660, 2 Rh at 2.708, 2 Rh at 2.713, 2 Rh at 2.721, 2 Rh at 2.756, 1 Rh at 2.772, 1 Rh at 3.104, 1 Rh at 3.247", "move_off_the_site_ang": 0.09, "bader_charge_e": 1.77, "segregation_on_the_coarser_mesh_eV": -0.116}}, {"height_ang": -3.32, "segregation_energy_eV": {"r2SCAN": -0.149, "PBEsol": -0.138, "RPBE": -0.127}, "r2SCAN": {"without_the_guest": {"neighbours_ang": "3 Rh at 2.680, 9 Rh at 2.687", "bader_charge_e": 0.01}, "neighbours_ang": "4 Rh at 2.698, 5 Rh at 2.708, 2 Rh at 2.742, 1 Rh at 2.753", "move_off_the_site_ang": 0.04, "bader_charge_e": 1.77, "segregation_on_the_coarser_mesh_eV": -0.16}}, {"height_ang": -5.52, "segregation_energy_eV": {"r2SCAN": 0.033}, "r2SCAN": {"without_the_guest": {"neighbours_ang": "12 Rh at 2.687", "bader_charge_e": 0.0}, "neighbours_ang": "5 Rh at 2.704, 1 Rh at 2.708, 6 Rh at 2.720", "move_off_the_site_ang": 0.0, "bader_charge_e": 1.76, "segregation_on_the_coarser_mesh_eV": 0.029}}, {"height_ang": -7.71, "segregation_energy_eV": {"r2SCAN": 0.021}, "r2SCAN": {"without_the_guest": {"neighbours_ang": "12 Rh at 2.688", "bader_charge_e": 0.0}, "neighbours_ang": "6 Rh at 2.706, 6 Rh at 2.720", "move_off_the_site_ang": 0.0, "bader_charge_e": 1.76, "segregation_on_the_coarser_mesh_eV": 0.02}}, {"height_ang": -9.91, "role": "the reference", "stands_at_eV": 0.0, "r2SCAN": {"without_the_guest": {"neighbours_ang": "12 Rh at 2.688", "bader_charge_e": 0.0}, "neighbours_ang": "6 Rh at 2.705, 6 Rh at 2.720", "move_off_the_site_ang": 0.0, "bader_charge_e": 1.76}}], "change_in_the_fault's_energy_for_each_percent_of_those_sites_mJ_per_m2": {"about": "It's an estimate for dilute guests spread at random, with no segregation. One part sums the energies on the 6 atomic planes of Rh nearest the fault, and is uncertain by about 3.2, from the reference alone. The other is from the fault's own stress, as each per cent changes the lattice by +0.134%, taken as alike along all axes.", "r2SCAN": -11.7, "its_parts": {"from_the_sites": -11.3, "from_the_lattice": -0.4}}, "relaxation_volume_at_the_reference_from_the_cell's_pressure_r2SCAN_ang3": 5.5, "clean_fault_r2SCAN": {"energy_mJ_per_m2": 496, "expansion_along_the_normal_ang": 0.06, "volume_for_each_site_ang3": 13.77}, "perfect_crystal_r2SCAN": {"space_group": "Fm-3m (225)", "unstrained_cell_to_which_the_indices_refer": {"a_ang": 3.801, "b_ang": 3.801, "c_ang": 3.801, "alpha": 90.0, "beta": 90.0, "gamma": 90.0}, "bulk_modulus_at_fixed_shape_and_sites_GPa": 281}, "structures_r2SCAN": {"about": "The atoms are those nearest the guest, in Å from it, with z along the fault's normal.", "cell_ang": [[8.063, -4.655, 0.0], [0.0, 9.311, 0.0], [-0.591, 1.21, 22.007]], "at_a_height_of_-1.14_ang": ["Hf 0.000 0.000 0.000", "Rh -0.603 1.268 2.259", "Rh 0.795 -1.156 2.261", "Rh 1.350 -2.346 -0.077", "Rh -1.357 2.343 -0.081", "Rh -2.711 0.012 -0.111", "Rh -1.347 -2.353 -0.110", "Rh 2.719 0.007 -0.104", "Rh 1.365 2.352 -0.104", "Rh 1.350 -0.777 -2.274", "Rh 0.001 1.559 -2.275", "Rh -1.347 -0.777 -2.295", "Rh -1.922 -1.109 2.170", "Rh 2.078 1.200 2.188", "Rh 0.007 -3.094 -2.272", "Rh -2.678 1.555 -2.273", "Rh 2.686 1.551 -2.275", "Rh -0.587 -3.441 2.191", "Rh -3.275 1.214 2.191", "Rh 3.440 -1.108 2.191", "Rh 0.760 3.534 2.191", "Rh -0.588 -0.338 4.382", "Rh 2.098 -3.452 2.202", "Rh -1.940 3.544 2.202", "Rh -4.023 -2.322 -0.093", "Rh 4.031 -2.322 -0.092", "Rh 0.005 -4.658 -0.093", "Rh 2.694 -3.100 -2.277", "Rh -2.689 -3.101 -2.284", "Rh -1.337 3.884 -2.278"], "at_the_reference": ["Hf 0.000 0.000 0.000", "Rh -1.353 -2.341 0.000", "Rh 1.353 2.343 -0.001", "Rh 1.354 -2.342 0.001", "Rh 2.706 0.001 0.000", "Rh -2.706 0.001 -0.001", "Rh -1.353 2.343 -0.002", "Rh 0.000 -1.566 2.223", "Rh 1.356 -0.781 -2.224", "Rh -1.356 0.784 2.224", "Rh -1.356 -0.783 -2.224", "Rh 0.001 1.568 -2.223", "Rh 1.358 0.785 2.225", "Rh -2.683 -1.548 2.194", "Rh 0.000 -3.097 -2.193", "Rh 2.682 -1.548 2.194", "Rh 2.683 1.549 -2.193", "Rh -2.683 1.549 -2.194", "Rh 0.000 3.098 2.193", "Rh -4.032 -2.327 0.000", "Rh 0.000 -4.655 -0.001", "Rh -4.032 2.329 0.000", "Rh -2.693 -3.103 -2.201", "Rh 2.693 3.105 2.201", "Rh 4.035 -0.779 -2.201", "Rh 1.342 -3.884 2.201", "Rh 2.693 -3.104 -2.201", "Rh -4.035 0.781 2.200", "Rh -2.693 3.105 2.200", "Rh -1.342 3.885 -2.202"]}, "run_times": ["r²SCAN relaxation of the perfect crystal, in the DFT code (1 atoms): 13 s on 8 vCPUs (AMD EPYC).", "r²SCAN single points of the perfect crystal, in the DFT code (10 atoms): 175 s on 8 vCPUs (AMD EPYC).", "r²SCAN relaxations and single points along a slip, in the DFT code, 2 runs (10 atoms): 179 to 1,861 s each on 16 vCPUs (AMD EPYC).", "a search of a guest's sites and forms on the learned potential PET-MAD (120 atoms): 43 s on 16 vCPUs (AMD EPYC).", "r²SCAN runs of the wide cell without a guest, in the DFT code, 2 runs (120 atoms): 188 to 1,125 s each on 16 vCPUs (AMD EPYC).", "r²SCAN relaxation and single point of a guest at one site, in the DFT code, 5 runs (120 atoms): 1,590 to 1,767 s each on 16 vCPUs (AMD EPYC).", "PBEsol search for the perfect crystal's volume, in the DFT code (1 atoms): 7 s on 8 vCPUs (AMD EPYC).", "PBEsol single points on r²SCAN's structures, in the DFT code, 3 runs (120 atoms): 836 to 2,282 s each on 16 vCPUs (AMD EPYC, Intel Xeon).", "RPBE search for the perfect crystal's volume, in the DFT code (1 atoms): 8 s on 8 vCPUs (AMD EPYC).", "RPBE single points on r²SCAN's structures, in the DFT code, 3 runs (120 atoms): 1,352 to 1,460 s each on 16 vCPUs (Intel Xeon, Intel Xeon Platinum 8488C)."]}